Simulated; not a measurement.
{"formula": "Mn3Ta2Se8", "space_group": "Pbam", "property": "magnetic ground state among collinear orders", "method": {"name": "r²SCAN", "program": "dft", "known_error": "On metals of V to Ni other than oxides and halides in our tests, it told rightly whether a magnet has a net moment or is an antiferromagnet in 82 of 96, made strong magnets' net moments 14% too large on average, and gave moments to 13 of 22 that have no magnetic order. Its competing phases and elements may have used any of our builds. Put on one zero, their energies agreed within 0.13 meV per atom in nine of ten, but about one magnetic run in fifty ended in another state."}, "notes": ["The moments are spins alone, and a site's is that within a sphere whose radius is about 0.4 of its atom's shortest bond.", "A label such as Mn1 counts that element's sites, in the structure's order.", "The values with spin–orbit coupling rest on a further run, with no atom moved and the spins started along c. All the others leave it out.", "Without a U, r²SCAN can turn an insulating sulfide or selenide with moments into a metal, as r²SCAN did GaV₄S₈ in our tests, though most such metals had no gap in HSE06 either.", "r²SCAN can give a metal moments that are too large, or that the real one lacks, and can choose the wrong order."], "caution": "Some of these results are doubtful; see the notes after them.", "values": {"magnetic_order": "ferrimagnetic", "kind_of_order_is_decided_in_this_method": true, "net_moment_μB_per_formula_unit": 9.0, "magnetisation_T": 0.35, "site_moments_μB": {"Mn1": 3.32, "Mn2": 3.37, "Ta": -0.31, "Se3": -0.08, "Se4": -0.08}, "spin_polarisation_at_fermi_level_percent": -100, "whole_band_gap_of_the_insulating_spin_eV": 0.73, "with_spin_orbit": {"sizes_of_spin_moments_μB": {"Mn": 3.35, "Ta": 0.3}, "net_spin_moment_μB_per_formula_unit": 9.01}, "without_it_on_the_same_k_points": {"sizes_of_spin_moments_μB": {"Mn": 3.35, "Ta": 0.31}, "net_spin_moment_μB_per_formula_unit": 9.0}, "list_of_orders": [{"order": "parallel spins on Mn1 and Mn2 with Ta opposed", "energy_meV_per_magnetic_atom": 0}, {"order": "spins opposed in none of the Mn1–Mn1 pairs at 3.48 Å, all of the Mn1–Mn2 pairs at 4.57 Å and none at 5.26 Å", "energy_meV_per_magnetic_atom": 12.9}, {"order": "spins opposed in half of the Mn1–Mn1 pairs at 3.48 Å, none of the Mn1–Mn2 pairs at 4.57 Å and none at 5.26 Å", "energy_meV_per_magnetic_atom": 29}, {"order": "spins opposed in all of the Mn1–Mn1 pairs at 3.48 Å, none of the Mn1–Mn2 pairs at 4.57 Å and none at 5.26 Å", "energy_meV_per_magnetic_atom": 40}]}, "structure": {"cell": {"a": 11.19, "b": 15.518, "c": 3.484}, "sites": [["Mn", "2a", 0, 0, 0], ["Mn", "4g", 0.1487, 0.2746, 0], ["Ta", "4h", 0.1852, 0.8799, 0.5], ["Se", "4g", 0.0177, 0.8441, 0], ["Se", "4g", 0.2156, 1.0026, 0], ["Se", "4h", 0.0806, 0.3733, 0.5], ["Se", "4h", 0.2232, 0.714, 0.5]], "relaxed_in": "r²SCAN", "starting_structure": "a guess, made by putting other elements into another crystal's structure, and relaxing or resizing it with learned potentials"}, "ground_state": {"method": "r²SCAN", "program": "dft", "energy_above_hull_meV_per_atom": 63}, "notes_on_the_results": {"notes": ["By their coarse meshes of k-points, the list's energies can be several meV off.", "The polarisation is averaged over about 0.1 eV, and is negative since it favours the minority spin.", "This is the lowest state found from ten collinear starts. The list's distances and energies, per Mn, are from rougher runs with fewer k-points, on the structure relaxed from parallel spins. With the two compared states relaxed and with the full k-points, the best other state whose large spins aren't parallel lies 12.4 meV per Mn higher. The list leaves out further states, from +42 up.", "It is a half-metal, with its gap in the majority spin."]}}